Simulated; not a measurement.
{"formula": "Ra3Mg2As4", "space_group": "C2/m", "property": "Bader charges", "method": {"name": "r²SCAN+rVV10, with Bader's analysis of the density", "program": "our DFT code", "known_error": "In our tests on over 100 crystals, our DFT code's and VASP's mean charges of an element differed by 0.01 e in the median, and by about 0.3 e at most, in perchlorates, where our DFT code's match a calculation with all the electrons."}, "notes": ["Sites are numbered by element in the order of the structure's list, and are given only where an element's atoms differ by 0.05 e or more.", "A Bader charge is not an oxidation state: in a salt it's usually smaller, and in an alloy it also counts how the atoms share the space.", "Our own script averages the atoms' charges, and gives any maximum of the density on a bond between two like atoms of a non-metal or metalloid to those atoms.", "Electrons between the atoms, as in an electride, count as an atom's unless the density has a maximum there.", "The values leave out spin–orbit coupling.", "The remaining notes are on the crystal's structure and ground state.", "Nearly all the compounds of Ra from which the hull is built are copies of like elements' compounds, so a missing competing phase is likelier than usual."], "caution": "The crystal's structure or ground state is in some doubt; see the notes after the results.", "structure": {"cell": {"a": 17.557, "b": 4.641, "c": 7.466, "beta": 112.66}, "sites": [["Ra", "2a", 0, 0, 0], ["Ra", "4i", 0.1405, 0, 0.5624], ["Mg", "4i", 0.323, 0, 0.0276], ["As", "4i", 0.2067, 0, 0.1733], ["As", "4i", 0.4851, 0, 0.3215]], "relaxed_in": "r²SCAN+rVV10", "starting_structure": "a guess, made by putting other elements into another crystal's structure, with its cell estimated from like compounds, by learned potentials and a fit to DFT's volumes"}, "values": {"mean_charges_e": {"Ra": 1.34, "Mg": 1.55, "As": -1.78}, "charges_of_unlike_sites_e": {"As1": -2.18, "As2": -1.39}, "mean_basin_volumes_Å3": {"Ra": 32.5, "Mg": 7.5, "As": 42.0}}, "ground_state": {"method": "r²SCAN+rVV10", "program": "our DFT code", "energy_above_hull_meV_per_atom": 4, "magnetic_order": "none"}, "notes_on_the_results": {"notes": ["The remaining notes are on the crystal's structure and ground state.", "The ground state's bands, in r²SCAN+rVV10, touch or overlap only slightly, and that functional can close a real gap."]}, "run_times": {"this_property": ["Our DFT code, r²SCAN+rVV10 single point with Bader charges (9 atoms, 135 k-points): 54 s on 4 vCPUs (Intel Xeon)."]}}